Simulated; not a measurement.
{"subject": "Diffusion of Pt along the coincidence interface of Rh(111) with O-terminated α-quartz SiO2(0001)", "series": ["Solutes and the host's own atoms diffusing along the coincidence interface of Rh(111) with O-terminated α-quartz SiO2(0001), in which the moving element changes", "Diffusion of Pt along interfaces of Rh (fcc), in which the liner or cap changes"], "method": "Plane-wave PAW r²SCAN, at a cutoff of 570 eV, with no spin–orbit coupling, zero-point energy, tunnelling or entropy. The periodic cell has 160 sites and one defect, 9.7 Å from its images. Its size is fixed, as are the atoms at its second interface, 14.8 Å away through the Rh and 11.1 Å on the other side. The perfect crystal's cell has 108 sites, and meshes that are about as dense. A learned potential proposed the defect's forms and the hops between them, some of several atoms at once, from 4.5 Å into the Rh, where heights are negative, to 1.0 Å beyond the interface. The guest wasn't tried on the sites of the SiO2 or inside that, where it may lie lower. An optimiser of ours then relaxed on r²SCAN's forces the forms that might be lowest, and the forms and saddles of the lowest routes, aiming at 0.03 eV/Å, on 6 k-points and with a Gaussian smearing of 0.25 eV. Those runs had no spin. It passed by those of the host's hops that the potential, corrected by the case's DFT results, put about 0.3 eV or more under their route's top. For some lesser hop it found only a path that stays under the route's top, and no saddle. Hops in which atoms pass from site to site in a ring round the cell were left out. Each relaxed hop was traced from end to end, in steps that move no atom by more than about 1 Å, so a short one may have no points but its ends and its top. No frequencies were calculated. Each energy is a single point on 28 k-points, with a search for lower electronic states, extrapolated from a smearing of 0.15 eV. There the program solves a few k-points and interpolates to the rest, and the search's trials take a coarser mesh. The other methods are such single points on r²SCAN's deciding structures, on 28 k-points, scaled to their own volume of Rh: PBEsol (510 eV, lengths × 0.9943) and RPBE (510 eV, lengths × 1.0142). Lengths, charges and moments are r²SCAN's. A route is a chain of hops that carries Pt on without end, at least partly along the named direction, and its migration barrier is its highest point over that defect's lowest form. A guest and its vacancy or extra atom travel together, within about half the cell's width, so routes on which they part are left out. Each activation energy counts from the lowest state in its own cell, so where the interface binds the mover it can have a higher one than the crystal and still carry more. An activation energy adds the cost of forming that defect from the lowest state of Pt in the same cell, with the host's atoms taken from or given to the perfect crystal.", "known_errors": "In random cases without a gap, a second search, twice as hard and on another potential, changed the easiest direction's value by 0.03 eV on average (2% of the mean value), and by over 0.1 eV in 4 of 32, and the other direction's by 0.02 eV on average (1% of the mean value), and by over 0.1 eV in 3 of 32. In tests, mostly of metals' grain boundaries, a new search in a cell of about twice the area changed the easiest direction's value by 0.15 eV on average (8% of the mean value), and by over 0.1 eV in 7 of 12, and the other direction's by 0.13 eV on average (6% of the mean value), and by over 0.1 eV in 3 of 11. One ordered boundary or interface at 0 K isn't a real one, which is more disordered and has many routes.", "lab_check": "This sort missed its lab check, of activation energies along wires' interfaces. Differences between liners or caps were off by 0.39 eV, or 128% of their measured size. Real liners and caps are often amorphous, and ours are crystals.", "clean_interface": {"method": "r²SCAN", "surface_cells_of_wire_and_partner": [13, 4], "angle_between_their_shortest_lattice_vectors_deg": 13.9, "wire_strain_percent": 0, "partner_principal_strains_percent": [-1.5, -1.5], "wire_thickness_A": 14.8, "partner_thickness_A": 11.1, "wire_atoms_in_a_full_layer": 13, "wire_atoms_added_at_the_interface": 1, "wires_outer_layers": [{"atoms": 1, "spacing_from_the_partners_first_layer_A": -0.61}, {"atoms": 13, "spacing_from_the_partners_first_layer_A": 1.71}], "pairs_across_the_interface": {"Rh-O": {"shortest_A": 1.97, "within_2.5_A": {"pairs_per_nm2": 20.9, "mean_A": 2.13}}, "Rh-Si": {"shortest_A": 2.73, "within_3.04_A": {"pairs_per_nm2": 3.7, "mean_A": 2.9}}}, "work_of_parting_one_layer_within_the_wire_J_m2": 4.72, "found_by": "learned potentials' searches over translations and the number of the wire's atoms, with the lowest forms relaxed in r²SCAN. The orientation and termination were chosen, and the interface was kept sharp."}, "in_the_perfect_crystal": [{"defect": "Pt on a site", "searched": {"PET-MAD": {"starts": 5, "forms": 1}, "r²SCAN": {"forms": 1}}, "forms": [{"form": "A", "Pt": {"neighbours_A": {"Rh": [2.71, 2.71, 2.71, 2.71, 2.71, 2.71, 2.71, 2.71, 2.71, 2.71, 2.71, 2.71]}, "next_atom_beyond_those_A": 3.8, "Voronoi_volume_A3": 14.0, "from_the_nearest_Rh_site_A": 0.0, "Bader_charge_e": -0.32}, "over_the_lowest_form_eV": {"r²SCAN": 0.0}}], "lowest_form_over_the_lowest_state_of_Pt_here_eV": {"r²SCAN": 0.0, "PBEsol": 0.0, "RPBE": 0.0}}, {"defect": "Pt in place of Rh, with one Rh vacancy", "searched": {"PET-MAD": {"starts": 20, "forms": 4, "paths": 15}, "r²SCAN": {"forms": 5, "paths": 2, "further_tops_looked_at": 6}}, "forms": [{"form": "A", "Pt": {"neighbours_A": {"Rh": [2.66, 2.66, 2.66, 2.66, 2.69, 2.69, 2.73, 2.73, 2.73, 2.73, 2.77]}, "next_atom_beyond_those_A": 3.73, "Voronoi_volume_A3": 15.0, "from_the_nearest_Rh_site_A": 0.06, "Bader_charge_e": -0.31}, "emptiest_Rh_site_before_it_was_emptied": {"neighbours_A": {"Rh": [2.69, 2.69, 2.69, 2.69, 2.69, 2.69, 2.69, 2.69, 2.69, 2.69, 2.69, 2.69]}, "next_atom_beyond_those_A": 3.8, "Voronoi_volume_A3": 13.7}, "nearest_atom_to_that_site_now_A": 2.62, "Pt_to_that_A": 2.62, "over_the_lowest_form_eV": {"r²SCAN": 0.0}}, {"form": "B", "Pt": {"neighbours_A": {"Rh": [2.7, 2.7, 2.7, 2.7, 2.7, 2.71, 2.71, 2.71, 2.71, 2.71, 2.72, 2.72]}, "next_atom_beyond_those_A": 3.8, "Voronoi_volume_A3": 14.0, "from_the_nearest_Rh_site_A": 0.01, "Bader_charge_e": -0.32}, "emptiest_Rh_site_before_it_was_emptied": {"neighbours_A": {"Rh": [2.69, 2.69, 2.69, 2.69, 2.69, 2.69, 2.69, 2.69, 2.69, 2.69, 2.69, 2.69]}, "next_atom_beyond_those_A": 3.8, "Voronoi_volume_A3": 13.7}, "nearest_atom_to_that_site_now_A": 2.63, "Pt_to_that_A": 4.65, "over_the_lowest_form_eV": {"r²SCAN": 0.09}}, {"form": "C", "Pt": {"neighbours_A": {"Rh": [2.69, 2.69, 2.69, 2.7, 2.7, 2.7, 2.7, 2.7, 2.72, 2.72, 2.72, 2.72]}, "next_atom_beyond_those_A": 3.8, "Voronoi_volume_A3": 14.0, "from_the_nearest_Rh_site_A": 0.02, "Bader_charge_e": -0.33}, "emptiest_Rh_site_before_it_was_emptied": {"neighbours_A": {"Rh": [2.69, 2.69, 2.69, 2.69, 2.69, 2.69, 2.69, 2.69, 2.69, 2.69, 2.69, 2.69]}, "next_atom_beyond_those_A": 3.8, "Voronoi_volume_A3": 13.7}, "nearest_atom_to_that_site_now_A": 2.64, "Pt_to_that_A": 3.78, "over_the_lowest_form_eV": {"r²SCAN": 0.09}}], "lowest_form_over_the_lowest_state_of_Pt_here_eV": {"r²SCAN": 1.69, "PBEsol": 1.93, "RPBE": 1.59}, "main_hops": [{"hop": 1, "between_forms": ["A", "A"], "atoms_that_move_A": [["Pt", 2.56]], "Pt_at_the_top": {"neighbours_A": {"Rh": [2.49, 2.49, 2.49, 2.49, 2.9, 2.9, 2.9, 2.9]}, "next_atom_beyond_those_A": 3.54, "Voronoi_volume_A3": 17.4, "Bader_charge_e": -0.22}, "top_over_its_two_ends_eV": {"r²SCAN": [1.82, 1.82]}, "top_over_the_lowest_form_eV": {"r²SCAN": 1.82}}, {"hop": 2, "between_forms": ["A", "C"], "atoms_that_move_A": [["Rh", 2.61]], "Rh_at_the_top": {"neighbours_A": {"Rh": [2.46, 2.46, 2.47, 2.47, 2.87, 2.88, 2.94], "Pt": [2.91]}, "next_atom_beyond_those_A": 3.51, "Voronoi_volume_A3": 17.2, "Bader_charge_e": 0.1}, "top_over_its_two_ends_eV": {"r²SCAN": [1.91, 1.82]}, "top_over_the_lowest_form_eV": {"r²SCAN": 1.91}}], "lowest_route_in_any_direction": {"hops_in_a_repeat": 7, "repeat_A": 2.69, "highest_hop": 2, "migration_barrier_eV": {"r²SCAN": 1.91, "PBEsol": 2.05, "RPBE": 1.76}}}, {"defect": "Pt as an interstitial, or on a site beside an interstitial Rh atom", "not_calculated": "The learned potential put this defect's forms, and any routes that it found, over 1 eV above another's."}], "at_the_interface": [{"defect": "Pt on a site", "searched": {"PET-MAD": {"starts": 42, "forms": 26}, "r²SCAN": {"forms": 5}}, "forms": [{"form": "A", "Pt": {"height_A": -0.95, "neighbours_A": {"Rh": [2.66, 2.67, 2.67, 2.68, 2.68, 2.69, 2.72, 2.72, 2.74]}, "next_atom_beyond_those_A": 3.04, "Voronoi_volume_A3": 16.3, "from_the_nearest_Rh_site_A": 0.13, "Bader_charge_e": -0.22}, "host_atoms_well_off_their_sites": 1, "over_the_lowest_form_eV": {"r²SCAN": 0.0}}], "lowest_form_over_the_lowest_state_of_Pt_here_eV": {"r²SCAN": 0.0, "PBEsol": 0.31, "RPBE": 0.45}}, {"defect": "Pt in place of Rh, with one Rh vacancy", "searched": {"PET-MAD": {"starts": 292, "forms": 344, "paths": 382}, "r²SCAN": {"forms": 38, "paths": 13, "further_tops_looked_at": 29}}, "forms": [{"form": "A", "Pt": {"height_A": -0.93, "neighbours_A": {"Rh": [2.66, 2.66, 2.67, 2.68, 2.68, 2.7, 2.7, 2.73, 2.74], "O": [2.94]}, "next_atom_beyond_those_A": 3.3, "Voronoi_volume_A3": 16.0, "from_the_nearest_Rh_site_A": 0.12, "Bader_charge_e": -0.2}, "emptiest_Rh_site_before_it_was_emptied": {"height_A": 1.38, "neighbours_A": {"O": [1.97, 2.06, 2.07, 2.1]}, "next_atom_beyond_those_A": 2.46, "Voronoi_volume_A3": 12.4}, "nearest_atom_to_that_site_now_A": 1.91, "Pt_to_that_A": 4.93, "host_atoms_well_off_their_sites": 1, "over_the_lowest_form_eV": {"r²SCAN": 0.0}}, {"form": "B", "Pt": {"height_A": -1.01, "neighbours_A": {"Rh": [2.49, 2.6, 2.61, 2.64, 2.66, 2.69, 2.69, 2.72, 2.81], "O": [2.86, 3.01]}, "next_atom_beyond_those_A": 3.44, "Voronoi_volume_A3": 15.6, "from_the_nearest_Rh_site_A": 0.09, "Bader_charge_e": -0.22}, "emptiest_Rh_site_before_it_was_emptied": {"height_A": -0.89, "neighbours_A": {"O": [2.26, 2.84, 3.05], "Rh": [2.64, 2.64, 2.64, 2.65, 2.68, 2.71, 2.71, 2.73, 2.74]}, "next_atom_beyond_those_A": 3.26, "Voronoi_volume_A3": 13.5}, "nearest_atom_to_that_site_now_A": 2.57, "Pt_to_that_A": 2.57, "over_the_lowest_form_eV": {"r²SCAN": 0.84}}, {"form": "C", "Pt": {"height_A": -0.9, "neighbours_A": {"O": [2.21, 2.87], "Rh": [2.63, 2.65, 2.66, 2.68, 2.69, 2.72, 2.73, 2.81]}, "next_atom_beyond_those_A": 3.14, "Voronoi_volume_A3": 14.5, "from_the_nearest_Rh_site_A": 0.07, "Bader_charge_e": -0.02, "moment_muB": 0.01}, "emptiest_Rh_site_before_it_was_emptied": {"height_A": -1.06, "neighbours_A": {"Rh": [2.46, 2.57, 2.61, 2.62, 2.64, 2.64, 2.66, 2.66, 2.68, 2.75], "O": [2.82, 2.99, 3.19]}, "next_atom_beyond_those_A": 3.69, "Voronoi_volume_A3": 13.6}, "nearest_atom_to_that_site_now_A": 2.12, "Pt_to_that_A": 2.6, "over_the_lowest_form_eV": {"r²SCAN": 1.09}}], "lowest_form_over_the_lowest_state_of_Pt_here_eV": {"r²SCAN": 0.18, "PBEsol": 0.0, "RPBE": 0.0}, "main_hops": [{"hop": 1, "between_forms": ["one that isn't listed", "one that isn't listed"], "atoms_that_move_A": [["Pt", 2.5]], "Pt_at_the_top": {"height_A": -0.96, "neighbours_A": {"O": [2.03], "Rh": [2.43, 2.51, 2.56, 2.76, 2.78]}, "next_atom_beyond_those_A": 2.88, "Voronoi_volume_A3": 16.6, "Bader_charge_e": 0.1}, "top_over_the_lowest_form_eV": {"r²SCAN": 2.3}}, {"hop": 2, "between_forms": ["B", "C"], "atoms_that_move_A": [["Pt", 2.53]], "Pt_at_the_top": {"height_A": -0.87, "neighbours_A": {"Rh": [2.42, 2.51, 2.52, 2.56], "O": [2.59]}, "next_atom_beyond_those_A": 2.88, "Voronoi_volume_A3": 17.2, "Bader_charge_e": -0.07, "moment_muB": 0.03}, "top_over_its_two_ends_eV": {"r²SCAN": [1.53, 1.28]}, "top_over_the_lowest_form_eV": {"r²SCAN": 2.37}}], "lowest_route_along_[-101]": {"hops_in_a_repeat": 23, "repeat_A": {"[-101]": 6.72, "[1-21]": 6.98}, "highest_hop": 2, "migration_barrier_eV": {"r²SCAN": 2.37, "PBEsol": 2.97, "RPBE": 2.64}}, "lowest_route_along_[1-21]": {"hops_in_a_repeat": 23, "repeat_A": {"[-101]": 6.72, "[1-21]": 6.98}, "highest_hop": 2, "migration_barrier_eV": {"r²SCAN": 2.37, "PBEsol": 2.97, "RPBE": 2.64}}}, {"defect": "Pt as an interstitial, or on a site beside an interstitial Rh atom", "searched": {"PET-MAD": {"starts": 319, "forms": 169, "paths": 681}, "r²SCAN": {"forms": 15, "paths": 5, "further_tops_looked_at": 7}}, "forms": [{"form": "A", "Pt": {"height_A": -0.93, "neighbours_A": {"Rh": [2.58, 2.67, 2.68, 2.7, 2.7, 2.72, 2.73, 2.74, 2.74, 2.75]}, "next_atom_beyond_those_A": 3.27, "Voronoi_volume_A3": 15.9, "from_the_nearest_Rh_site_A": 0.14, "Bader_charge_e": -0.29}, "Rh_atom_farthest_off_a_site": {"height_A": 1.05, "neighbours_A": {"O": [1.98, 2.01]}, "next_atom_beyond_those_A": 2.23, "Voronoi_volume_A3": 12.9, "from_the_nearest_Rh_site_A": 2.26}, "Pt_to_that_A": 2.58, "host_atoms_well_off_their_sites": 2, "over_the_lowest_form_eV": {"r²SCAN": 0.0}}, {"form": "B", "Pt": {"height_A": -0.95, "neighbours_A": {"Rh": [2.55, 2.66, 2.67, 2.69, 2.7, 2.71, 2.72, 2.72, 2.73, 2.76]}, "next_atom_beyond_those_A": 3.23, "Voronoi_volume_A3": 15.7, "from_the_nearest_Rh_site_A": 0.14, "Bader_charge_e": -0.28}, "Rh_atom_farthest_off_a_site": {"height_A": 1.04, "neighbours_A": {"O": [1.98, 2.02]}, "next_atom_beyond_those_A": 2.23, "Voronoi_volume_A3": 12.7, "from_the_nearest_Rh_site_A": 2.26}, "Pt_to_that_A": 2.55, "host_atoms_well_off_their_sites": 2, "over_the_lowest_form_eV": {"r²SCAN": 0.07}}, {"form": "C", "Pt": {"height_A": 1.03, "neighbours_A": {"O": [1.98, 1.99]}, "next_atom_beyond_those_A": 2.51, "Voronoi_volume_A3": 13.3, "from_the_nearest_Rh_site_A": 2.35, "Bader_charge_e": 0.45}, "host_atoms_well_off_their_sites": 4, "over_the_lowest_form_eV": {"r²SCAN": 1.19}}, {"form": "D", "Pt": {"height_A": 0.95, "neighbours_A": {"O": [2.02, 2.05, 2.25], "Rh": [2.46]}, "next_atom_beyond_those_A": 2.57, "Voronoi_volume_A3": 12.3, "from_the_nearest_Rh_site_A": 2.21, "Bader_charge_e": 0.54}, "host_atoms_well_off_their_sites": 4, "over_the_lowest_form_eV": {"r²SCAN": 1.33}}], "lowest_form_over_the_lowest_state_of_Pt_here_eV": {"r²SCAN": 0.76, "PBEsol": 1.39, "RPBE": 1.57}, "main_hops": [{"hop": 1, "between_forms": ["one that isn't listed", "C"], "atoms_that_move_A": [["Pt", 3.35]], "Pt_at_the_top": {"height_A": 0.82, "neighbours_A": {"O": [1.91, 2.04]}, "next_atom_beyond_those_A": 2.38, "Voronoi_volume_A3": 13.7, "Bader_charge_e": 0.56}, "top_over_the_lowest_form_eV": {"r²SCAN": 2.61}}, {"hop": 2, "between_forms": ["C", "D"], "atoms_that_move_A": [["Pt", 2.86]], "Pt_at_the_top": {"height_A": 1.29, "neighbours_A": {"O": [1.99, 2.09, 2.14, 2.33]}, "next_atom_beyond_those_A": 2.58, "Voronoi_volume_A3": 13.3, "Bader_charge_e": 0.73}, "top_over_its_two_ends_eV": {"r²SCAN": [1.48, 1.34]}, "top_over_the_lowest_form_eV": {"r²SCAN": 2.66}}], "lowest_route_along_[-101]": {"hops_in_a_repeat": 8, "repeat_A": {"[-101]": 9.41, "[1-21]": 2.33}, "highest_hop": 2, "migration_barrier_eV": {"r²SCAN": 2.66, "PBEsol": 2.61, "RPBE": 2.17}}, "lowest_route_along_[1-21]": {"hops_in_a_repeat": 8, "repeat_A": {"[-101]": 9.41, "[1-21]": 2.33}, "highest_hop": 2, "migration_barrier_eV": {"r²SCAN": 2.66, "PBEsol": 2.61, "RPBE": 2.17}}}], "result": {"in the perfect crystal": {"carried_in_r²SCAN_by": "Pt in place of Rh, with one Rh vacancy", "activation_energy_eV": {"r²SCAN": 3.6, "PBEsol": 3.98, "RPBE": 3.35}}, "along [-101]": {"carried_in_r²SCAN_by": "Pt in place of Rh, with one Rh vacancy", "activation_energy_eV": {"r²SCAN": 2.55, "PBEsol": 2.97, "RPBE": 2.64}}, "along [1-21]": {"carried_in_r²SCAN_by": "Pt in place of Rh, with one Rh vacancy", "activation_energy_eV": {"r²SCAN": 2.55, "PBEsol": 2.97, "RPBE": 2.64}}, "segregation_energy_eV_negative_if_bound": {"r²SCAN": -0.14, "PBEsol": -0.44, "RPBE": -0.63}, "easiest_top_over_the_lowest_state_in_the_perfect_crystal_eV": {"r²SCAN": 2.41, "PBEsol": 2.53, "RPBE": 2.01}, "easiest_direction_less_the_perfect_crystal_eV": {"r²SCAN": -1.05, "PBEsol": -1.01, "RPBE": -0.71}, "agreement": "The methods agree on the sign. In r²SCAN, PBEsol and RPBE the activation energy is lower along the interface. They span 0.34 eV, or 32% of the largest.", "with_the_segregation_energy_counted": {"about": "That difference plus the segregation energy is the change in the activation energy of the flux of Pt, while it's dilute and in equilibrium with the perfect crystal. A strongly bound one soon fills its sites, and then gains less.", "easiest_direction_less_the_perfect_crystal_eV": {"r²SCAN": -1.19, "PBEsol": -1.45, "RPBE": -1.34}, "agreement": "The methods agree on the sign. In r²SCAN, PBEsol and RPBE that flux has a lower activation energy along the interface. They span 0.26 eV, or 18% of the largest."}, "log10_rates": {"about": "The common logarithm of (kT/h) exp(−E/kT), per second, with that activation energy as E. The prefactor is assumed, and entropies and correlation are left out, so it may be off by a few powers of ten.", "at_100_C": {"easiest direction": {"r²SCAN": -21.5, "PBEsol": -27.2, "RPBE": -22.8, "spread": 5.7}, "perfect crystal": {"r²SCAN": -35.7, "PBEsol": -40.9, "RPBE": -32.4, "spread": 8.5}}, "at_400_C": {"easiest direction": {"r²SCAN": -5.9, "PBEsol": -9.1, "RPBE": -6.6, "spread": 3.2}, "perfect crystal": {"r²SCAN": -13.8, "PBEsol": -16.7, "RPBE": -11.9, "spread": 4.8}}}}, "structures": {"of": "Pt in place of Rh, with one Rh vacancy, at the interface, relaxed in r²SCAN", "cell_A": [[9.4058, 2.3273, 0.0], [-6.7184, 6.982, 0.0], [1.2485, 0.1723, 25.9086]], "interface_at_z_A": 12.95, "symbols": "Si Si Si Si O O O O O O O O Rh Rh Rh Rh Rh Rh Rh Rh Rh Rh Rh Rh Rh O O O O O O O O Si Si Si Si O O O O O O O O Si Si Si Si O O O O O O O O Si Si Si Si O O O O O O O O Si Si Si Si O O O O O O O O Rh Rh Rh Rh Rh Rh Rh Rh Rh Rh Rh Rh Rh Rh Rh Rh Rh Rh Rh Rh Rh Rh Rh Rh Rh Rh Rh Rh Rh Rh Rh Rh Rh Rh Rh Rh Rh Rh Rh Rh Rh Rh Rh Rh Rh Rh Rh Rh Rh Rh Rh Rh Rh Rh Rh Rh Rh Rh Rh Rh Rh Rh Rh Rh Rh Rh Rh Rh Rh Rh Rh Rh Rh Rh Rh Rh Rh Pt", "lowest_form_A": [[6.76, 2.8, 22.11], [3.54, 5.82, 22.06], [2.09, 1.31, 22.21], [-1.37, 5.14, 22.06], [6.55, 1.61, 23.21], [3.37, 4.38, 22.75], [-4.51, 6.91, 23.08], [-1.42, 3.8, 22.94], [-1.53, 6.42, 23.09], [1.36, 2.38, 23.24], [3.61, 6.9, 23.31], [6.4, 4.16, 22.87], [-2.98, 6.44, 24.56], [2.43, 1.87, 24.94], [1.06, 4.14, 24.84], [-0.33, 6.39, 24.82], [5.12, 1.81, 24.82], [3.71, 4.15, 24.73], [2.33, 6.46, 24.86], [1.05, 8.77, 24.84], [6.4, 4.16, 24.82], [5.03, 6.44, 24.83], [3.72, 8.83, 24.82], [-0.25, 1.8, 24.83], [-1.66, 4.07, 24.86], [5.09, 1.32, 13.65], [1.15, 3.96, 13.78], [9.22, 1.7, 14.0], [5.48, 5.98, 13.6], [0.26, 6.39, 13.78], [3.97, 3.66, 13.76], [-4.1, 6.19, 14.1], [7.94, 4.05, 14.0], [1.02, 5.32, 14.74], [4.47, 2.41, 14.71], [-3.72, 4.78, 14.79], [8.88, 3.04, 14.84], [5.61, 3.02, 15.66], [2.44, 5.91, 15.24], [0.79, 1.52, 15.34], [-2.21, 4.87, 15.36], [0.25, 4.92, 16.09], [3.36, 1.7, 15.63], [4.84, 6.52, 16.03], [8.14, 2.53, 16.19], [6.65, 2.53, 16.79], [3.38, 6.08, 16.54], [1.97, 1.44, 16.43], [-1.24, 4.69, 16.65], [-0.49, 8.02, 17.23], [3.41, 4.68, 17.35], [-4.83, 7.0, 17.2], [-1.35, 3.2, 17.25], [-1.53, 5.75, 17.84], [1.86, 2.57, 17.59], [2.94, 7.24, 17.58], [6.59, 3.5, 18.07], [-0.97, 7.13, 18.48], [2.56, 3.78, 18.4], [3.73, 8.47, 18.3], [7.3, 4.88, 18.52], [-2.16, 7.85, 19.3], [1.41, 4.62, 19.14], [9.28, 2.34, 19.03], [6.16, 5.89, 19.0], [0.28, 6.92, 19.48], [3.57, 3.26, 19.54], [4.74, 7.99, 19.46], [-1.07, 2.3, 19.75], [1.05, 5.74, 20.24], [4.36, 2.1, 20.33], [5.68, 6.89, 20.16], [9.1, 3.31, 20.3], [5.8, 2.62, 20.83], [2.36, 6.26, 21.03], [1.16, 1.29, 20.89], [-2.48, 5.28, 20.9], [0.09, 5.14, 21.38], [3.56, 1.65, 21.67], [4.91, 6.01, 21.25], [8.27, 2.68, 21.54], [-2.9, 5.52, 1.06], [2.52, 0.87, 1.05], [1.17, 3.21, 1.12], [-0.2, 5.52, 1.04], [-1.53, 7.84, 1.12], [3.84, 3.2, 1.04], [2.49, 5.52, 1.12], [1.17, 7.86, 1.05], [6.53, 3.21, 1.04], [5.16, 5.53, 1.05], [3.86, 7.86, 1.06], [-0.18, 0.85, 1.11], [-1.55, 3.2, 1.11], [-1.53, 4.72, 3.29], [-2.85, 7.06, 3.3], [2.52, 2.4, 3.26], [1.17, 4.74, 3.28], [-0.18, 7.05, 3.26], [5.21, 2.4, 3.29], [3.86, 4.73, 3.27], [2.52, 7.05, 3.3], [7.89, 2.4, 3.26], [6.55, 4.73, 3.27], [-4.21, 4.74, 3.25], [-5.54, 7.06, 3.26], [-0.17, 2.4, 3.28], [-0.16, 3.96, 5.47], [-1.5, 6.28, 5.48], [3.87, 1.63, 5.48], [2.53, 3.96, 5.47], [1.2, 6.29, 5.48], [6.56, 1.63, 5.48], [5.21, 3.96, 5.48], [3.87, 6.28, 5.48], [2.53, 8.61, 5.48], [7.9, 3.96, 5.48], [-2.85, 3.95, 5.48], [-4.19, 6.28, 5.48], [1.19, 1.63, 5.47], [1.19, 3.19, 7.66], [-0.13, 5.52, 7.65], [-1.48, 7.83, 7.68], [3.88, 3.18, 7.69], [2.55, 5.5, 7.71], [1.2, 7.84, 7.68], [6.58, 3.19, 7.69], [5.23, 5.52, 7.65], [3.89, 7.85, 7.69], [-0.14, 0.86, 7.66], [-1.48, 3.19, 7.69], [-2.82, 5.5, 7.68], [2.54, 0.85, 7.68], [2.57, 2.39, 9.86], [1.24, 4.71, 9.9], [-0.12, 7.05, 9.82], [5.24, 2.41, 9.83], [3.88, 4.72, 9.89], [2.58, 7.04, 9.92], [7.92, 2.38, 9.92], [6.57, 4.71, 9.88], [5.25, 7.05, 9.84], [-5.51, 7.02, 9.88], [-0.16, 2.39, 9.85], [-1.45, 4.71, 9.9], [-2.82, 7.02, 9.89], [3.91, 1.58, 11.96], [2.55, 4.0, 12.28], [1.21, 6.35, 12.0], [6.53, 1.66, 12.04], [5.22, 3.95, 12.0], [3.95, 6.32, 12.06], [2.55, 8.62, 12.06], [7.92, 3.96, 12.05], [-2.77, 3.96, 11.99], [-4.13, 6.29, 12.12], [-0.1, 3.95, 12.04], [-1.43, 6.25, 12.04], [1.24, 1.61, 12.02]], "top_of_the_easiest_route_A": [[6.76, 2.8, 22.11], [3.54, 5.82, 22.06], [2.09, 1.31, 22.21], [-1.37, 5.14, 22.06], [6.55, 1.61, 23.21], [3.37, 4.38, 22.75], [-4.51, 6.91, 23.08], [-1.42, 3.8, 22.94], [-1.53, 6.42, 23.09], [1.36, 2.38, 23.24], [3.61, 6.9, 23.31], [6.4, 4.16, 22.87], [-2.98, 6.44, 24.56], [2.43, 1.87, 24.94], [1.06, 4.14, 24.84], [-0.33, 6.39, 24.82], [5.12, 1.81, 24.82], [3.71, 4.15, 24.73], [2.33, 6.46, 24.86], [1.05, 8.77, 24.84], [6.4, 4.16, 24.82], [5.03, 6.44, 24.83], [3.72, 8.83, 24.82], [-0.25, 1.8, 24.83], [-1.66, 4.07, 24.86], [5.03, 1.37, 13.66], [1.15, 4.07, 13.81], [9.91, 2.49, 13.66], [5.35, 6.12, 13.67], [0.38, 6.57, 14.02], [3.95, 3.7, 13.72], [-3.65, 6.3, 14.57], [7.95, 4.25, 13.98], [1.18, 5.37, 14.8], [4.43, 2.52, 14.73], [-3.61, 4.72, 14.92], [9.0, 3.32, 14.76], [5.64, 3.06, 15.63], [2.63, 5.92, 15.24], [0.69, 1.83, 15.62], [-1.96, 4.64, 15.32], [0.44, 4.98, 16.19], [3.31, 1.87, 15.68], [5.02, 6.46, 16.2], [8.18, 2.39, 15.84], [6.78, 2.5, 16.63], [3.5, 6.07, 16.6], [1.97, 1.55, 16.55], [-1.05, 4.67, 16.71], [-0.38, 8.02, 17.14], [3.46, 4.68, 17.41], [-4.84, 7.05, 17.19], [-1.18, 3.23, 17.37], [-1.51, 5.81, 17.76], [1.94, 2.57, 17.79], [3.0, 7.26, 17.56], [6.81, 3.47, 17.92], [-0.94, 7.2, 18.42], [2.61, 3.83, 18.5], [3.77, 8.48, 18.29], [7.38, 4.84, 18.54], [-2.15, 7.97, 19.18], [1.43, 4.7, 19.15], [9.31, 2.31, 19.05], [6.18, 5.81, 19.0], [0.26, 6.97, 19.47], [3.61, 3.38, 19.67], [4.81, 7.96, 19.4], [-1.07, 2.25, 19.81], [1.05, 5.8, 20.26], [4.37, 2.12, 20.33], [5.71, 6.84, 20.13], [9.12, 3.27, 20.33], [5.83, 2.6, 20.81], [2.36, 6.31, 21.04], [1.18, 1.27, 20.88], [-2.46, 5.25, 20.87], [0.09, 5.18, 21.38], [3.57, 1.61, 21.64], [4.9, 6.0, 21.23], [8.28, 2.64, 21.56], [-2.93, 5.53, 1.05], [2.51, 0.88, 1.05], [1.15, 3.21, 1.11], [-0.22, 5.52, 1.03], [-1.55, 7.84, 1.12], [3.82, 3.21, 1.04], [2.47, 5.52, 1.12], [1.15, 7.87, 1.05], [6.52, 3.22, 1.04], [5.14, 5.53, 1.05], [3.84, 7.86, 1.07], [-0.19, 0.86, 1.11], [-1.57, 3.21, 1.1], [-1.57, 4.73, 3.28], [-2.89, 7.06, 3.29], [2.48, 2.41, 3.26], [1.13, 4.75, 3.27], [-0.22, 7.06, 3.26], [5.17, 2.41, 3.28], [3.82, 4.74, 3.26], [2.47, 7.06, 3.3], [7.86, 2.41, 3.25], [6.51, 4.74, 3.27], [-4.25, 4.75, 3.25], [-5.58, 7.07, 3.27], [-0.21, 2.42, 3.27], [-0.22, 3.98, 5.46], [-1.56, 6.29, 5.47], [3.82, 1.65, 5.46], [2.47, 3.97, 5.46], [1.13, 6.3, 5.48], [6.5, 1.65, 5.46], [5.16, 3.98, 5.46], [3.82, 6.29, 5.47], [2.47, 8.62, 5.48], [7.86, 3.98, 5.48], [-2.91, 3.97, 5.47], [-4.25, 6.3, 5.48], [1.14, 1.65, 5.47], [1.11, 3.21, 7.67], [-0.22, 5.53, 7.67], [-1.54, 7.86, 7.64], [3.8, 3.21, 7.66], [2.46, 5.52, 7.7], [1.13, 7.85, 7.66], [6.51, 3.2, 7.65], [5.16, 5.53, 7.65], [3.81, 7.84, 7.7], [-0.22, 0.88, 7.66], [-1.56, 3.21, 7.7], [-2.89, 5.52, 7.68], [2.45, 0.88, 7.66], [2.42, 2.43, 9.89], [1.12, 4.75, 9.93], [-0.24, 7.07, 9.84], [5.15, 2.43, 9.78], [3.78, 4.76, 9.87], [2.48, 7.06, 9.93], [7.84, 2.39, 9.88], [6.48, 4.7, 9.85], [5.17, 7.11, 9.88], [-5.59, 7.07, 9.84], [-0.23, 2.42, 9.88], [-1.58, 4.76, 9.97], [-2.9, 7.13, 9.75], [3.78, 1.69, 11.88], [2.45, 4.04, 12.21], [1.02, 6.39, 12.01], [6.47, 1.66, 11.97], [5.12, 3.94, 11.96], [3.85, 6.4, 12.05], [2.47, 8.6, 12.0], [7.83, 3.95, 12.02], [-2.91, 3.75, 11.99], [1.16, 1.51, 12.01], [-0.19, 3.95, 12.06], [-1.66, 6.48, 14.29], [-2.92, 6.17, 12.08]]}, "run_times": ["search for forms and paths on the learned potential PET-MAD, 31 runs (107 to 161 atoms): 2 to 2,463 s each on 8 vCPUs (AMD EPYC, AMD EPYC 9755, Intel Xeon).", "search for forms and paths on the learned potential PET-MAD, 3 runs (159 to 161 atoms): 81 to 13,210 s each on 16 vCPUs (AMD EPYC, AMD EPYC 9755, Intel Xeon).", "force constants on the learned potential PET-MAD, from which DFT's optimiser starts, 31 runs (159 to 161 atoms): 42 to 264 s each on 8 vCPUs (AMD EPYC, AMD EPYC 9755, Intel Xeon).", "r²SCAN relaxations of forms, paths and saddles in the DFT code, 40 runs (159 to 161 atoms): 14 to 545 s each on one H100.", "r²SCAN single point, with a search for lower electronic states, in the DFT code, 18 runs (107 to 161 atoms): 42 to 97 s each on one H100.", "PBEsol stresses of the perfect crystal, for its lattice, in the DFT code (1 atoms): 6 s on 16 vCPUs (AMD EPYC).", "PBEsol single point, with a search for lower electronic states, in the DFT code, 11 runs (107 to 161 atoms): 22 to 34 s each on one H100.", "RPBE stresses of the perfect crystal, for its lattice, in the DFT code (1 atoms): 5 s on 16 vCPUs (AMD EPYC).", "RPBE single point, with a search for lower electronic states, in the DFT code, 10 runs (107 to 161 atoms): 24 to 33 s each on one H100.", "r²SCAN single point, with a search for lower electronic states, in the DFT code, 2 runs (108 to 160 atoms): 765 to 2,771 s each on 16 vCPUs (Intel Xeon).", "RPBE single point, with a search for lower electronic states, in the DFT code (160 atoms): 27 s on one H200.", "r²SCAN relaxations of forms, paths and saddles in the DFT code, 9 runs (107 to 108 atoms): 413 to 934 s each on 8 vCPUs (AMD EPYC 9755)."]}